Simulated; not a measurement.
{"formula": "Fr2Rb2OAt2", "space_group": "I4/mmm", "property": "orbital make-up of the electronic states", "method": {"name": "r²SCAN+rVV10, with Löwdin's projections of the states", "program": "our DFT code", "known_error": "In our tests on 61 crystals, our DFT code and VASP agreed within 0.05 eV on a centre and 1 point on a share nine times in ten, but another choice of orbitals often changes a share by 10 to 60% of itself, and typically moves a centre by 0.1 eV, or by 0.3 for an early metal's d and 0.7 for a metal's p."}, "notes": ["Our DFT code projects the states on free atoms' orbitals, made orthogonal by Löwdin's method, and our own script averages over energy, so counts and shares are approximate.", "A shell's centre is the mean energy of the middle 80% of its filled states, over all its element's atoms, and its marks are the means around their 10% and 90% points. Its count includes its share of the bonds, so a formally empty shell has one too.", "What a shell has below the lowest energy that is counted, as in the 2s bands of N, O and F, is left out, so its count can be short.", "Energies are from the valence-band top, and states are counted down to −12 eV, or −17 for Rb 4p. A shell may have gaps between its marks, so its centre is a mean and needn't be a level. Weight in a distant band can pull a mark far out, and the centre too.", "The shares of the highest filled and the lowest empty state are means over any states that are degenerate with them. Those within 0.3 eV can differ, since a flatter band nearby can outweigh that state.", "These states are calculated without spin–orbit coupling, which would split At 6p and Rb 4p.", "The remaining notes are on the crystal's structure and ground state.", "Nearly all the compounds of At and Fr from which the hull is built are copies of like elements' compounds, so a missing competing phase is likelier than usual.", "Spin–orbit coupling, left out unless a result names it, is strong in At. In our r²SCAN tests it raised four astatides' formation energies by 0.2 eV per At atom, lowered KAtF₄'s by as much, and narrowed the astatides' gaps by up to 0.9 eV."], "caution": "Some of these results are doubtful; see the notes after them.", "structure": {"cell": {"a": 5.717, "c": 19.186}, "sites": [["Fr", "4e", 0, 0, 0.1469], ["Rb", "4c", 0, 0.5, 0], ["O", "2a", 0, 0, 0], ["At", "4e", 0, 0, 0.3649]], "relaxed_in": "r²SCAN+rVV10", "starting_structure": "a guess, made by putting other elements into another crystal's structure, with its cell estimated from like compounds, by learned potentials and a fit to DFT's volumes"}, "values": {"filled_shells": {"Rb 4p": {"electrons_per_atom": 6.0, "centre_eV": -11.47, "lower_mark_eV": -11.7, "upper_mark_eV": -11.1}, "O 2p": {"electrons_per_atom": 5.4, "centre_eV": -0.32, "lower_mark_eV": -0.7, "upper_mark_eV": -0.1}, "At 6p": {"electrons_per_atom": 5.7, "centre_eV": -2.98, "lower_mark_eV": -3.3, "upper_mark_eV": -2.8}}, "shares_within_0.3_eV_of_the_valence_band_top_percent": {"O 2p": 88, "At 6p": 1, "the rest": 11}, "shares_within_0.3_eV_of_the_conduction_band_bottom_percent": {"At 6p": 2, "O 2p": 1, "the rest": 97}, "shares_of_the_highest_filled_state_percent": {"O 2p": 94, "the rest": 6}, "shares_of_the_lowest_empty_state_percent": {"the rest": 100}}, "ground_state": {"method": "r²SCAN+rVV10", "program": "our DFT code", "energy_above_hull_meV_per_atom": 12, "magnetic_order": "none"}, "notes_on_the_results": {"notes": ["The highest energy at which Rb 4p holds most of the states is −10.96 eV, and the next band begins 2.50 eV above that.", "The rest of the states lies in shells that aren't named, such as most elements' outer s, or in no orbital, as between the atoms. At the conduction-band bottom it is so large that the named shells are a poor description. Most metals' empty p shells aren't projected on, so their neighbours' counts and shares take in part of that weight.", "The remaining notes are on the crystal's structure and ground state.", "At its size, the gap in r²SCAN+rVV10 is typically 20 to 40% too narrow, by our tests, and can be under half the real one."]}, "run_times": {"this_property": ["Our DFT code, r²SCAN+rVV10 single point with density of states (7 atoms, 5×5×5 k-mesh, 10×10×10 k-mesh for the density of states): 34 s on 16 vCPUs (Intel Xeon)."]}}